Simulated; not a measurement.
{"series": "Single impacts of Ar at 50 eV on fluorinated monoclinic HfO₂(-111), with 18.3 F per nm², along the normal", "what_changes": "the aim", "about": "These values are gathered from the members' own records, and the series may have further members that aren't given here. A pair of members is compared in the methods that have both. The methods disagree on it if two put it in opposite orders, each by more than any stated margin, and it's otherwise too close to tell if one is within that margin. Signs are counted likewise. A percentage is null where the mean size is within the margin. Agreement between methods doesn't show that they're right.", "quantities": [{"quantity": "the share of its energy that the projectile takes away, in %", "methods_and_checks": ["Each value is from one trajectory of a neutral atom into a slab at rest, by Born–Oppenheimer dynamics in VASP in the functional that is named. It hasn't been checked against measurements. The periodic cells are small, which can change what leaves and the damage. Such cells were tested against much larger ones with Ar, on a learned potential. Where either cell lost an atom off its top, both lost as many in about 70%. The counts of broken bonds differed by 28% of their mean. Bonds are judged by distance."], "members": [{"member": "a point 0.1 Å from the highest Hf atom", "note": "In r²SCAN: The Ar is reflected, and keeps 8.30 eV (16.6% of its energy). Knocked off the top: F. Once relaxed, atoms of the slab that have moved by over 1 Å: 1 O and 6 F (the deepest began 1.7 Å beneath the host's top), of which 1 took a like atom's place. The furthest move is 2.60 Å. Bonds between its remaining atoms that are broken: 5 Hf–F and 2 Hf–O. New ones: 5 Hf–F and 1 Hf–O (2.11 to 2.55 Å). Its own record lists a doubt.", "r²SCAN": 16.6}, {"member": "a point 0.1 Å from the highest atom, which is F", "note": "In r²SCAN: The Ar is reflected, and keeps 0.17 eV (0.3% of its energy). Knocked off the top: F. Once relaxed, atoms of the slab that have moved by over 1 Å: 1 O and 6 F (the deepest began 1.7 Å beneath the host's top), of which 1 took a like atom's place. The furthest move is 2.60 Å. Bonds between its remaining atoms that are broken: 5 Hf–F and 2 Hf–O. New ones: 7 Hf–F and 1 Hf–O (2.09 to 2.86 Å).", "r²SCAN": 0.3}, {"member": "a point 0.1 Å from the middle of the widest gap between the top atoms", "note": "In r²SCAN: The Ar is reflected, and keeps 14.20 eV (28.4% of its energy). Nothing else leaves within 534 fs. Once relaxed, atoms of the slab that have moved by over 1 Å: 1 Hf, 1 O and 5 F (the deepest began 1.4 Å beneath the host's top), of which 1 took a like atom's place. The furthest move is 2.07 Å. Bonds between its remaining atoms that are broken: 8 Hf–F and 4 Hf–O. New ones: 4 Hf–F and 3 Hf–O (2.10 to 2.38 Å). Its own record lists a doubt.", "r²SCAN": 28.4}, {"member": "point 1 of an evenly scattered sequence", "note": "In r²SCAN: The Ar is still trapped at the end, and once relaxed lies 1.5 Å beneath the host's top, 2.51 Å from the nearest O. Nothing leaves within 332 fs. Once relaxed, atoms of the slab that have moved by over 1 Å: 1 O (it began 1.7 Å beneath the host's top). The furthest move is 1.78 Å. Bonds between its remaining atoms that are broken: 4 Hf–O. New ones: 3 Hf–O (2.15 to 2.37 Å).", "r²SCAN": 0.0}, {"member": "point 2 of an evenly scattered sequence", "note": "In r²SCAN: The Ar is reflected, and keeps 2.43 eV (4.9% of its energy). Knocked off the top: F. Once relaxed, atoms of the slab that have moved by over 1 Å: 5 F (the deepest began 1.1 Å beneath the host's top), of which 5 took a like atom's place. The furthest move is 2.63 Å. Bonds between its remaining atoms that are broken: 6 Hf–F. New ones: 3 Hf–F (2.16 to 2.19 Å).", "r²SCAN": 4.9}]}, {"quantity": "the projectile's greatest depth beneath the host's highest atom, in Å", "methods_and_checks": ["Each value is from one trajectory of a neutral atom into a slab at rest, by Born–Oppenheimer dynamics in VASP in the functional that is named. It hasn't been checked against measurements."], "members": [{"member": "a point 0.1 Å from the highest Hf atom", "note": "Its own record lists a doubt.", "r²SCAN": -1.54}, {"member": "a point 0.1 Å from the highest atom, which is F", "r²SCAN": -2.34}, {"member": "a point 0.1 Å from the middle of the widest gap between the top atoms", "note": "Its own record lists a doubt.", "r²SCAN": -0.78}, {"member": "point 1 of an evenly scattered sequence", "r²SCAN": 1.91}, {"member": "point 2 of an evenly scattered sequence", "r²SCAN": 1.09}]}, {"quantity": "the greatest kinetic energy of any of the slab's atoms, in eV", "methods_and_checks": ["Each value is from one trajectory of a neutral atom into a slab at rest, by Born–Oppenheimer dynamics in VASP in the functional that is named. It hasn't been checked against measurements."], "members": [{"member": "a point 0.1 Å from the highest Hf atom", "note": "Its own record lists a doubt.", "r²SCAN": 26.96}, {"member": "a point 0.1 Å from the highest atom, which is F", "r²SCAN": 28.96}, {"member": "a point 0.1 Å from the middle of the widest gap between the top atoms", "note": "Its own record lists a doubt.", "r²SCAN": 16.96}, {"member": "point 1 of an evenly scattered sequence", "r²SCAN": 9.48}, {"member": "point 2 of an evenly scattered sequence", "r²SCAN": 13.94}]}, {"quantity": "the potential energy at the step with the greatest force on the projectile, in eV", "methods_and_checks": ["Single points in VASP on structures from one r²SCAN trajectory for each member, counted from the slab at rest and the projectile far away. All the methods share those structures, and what an impact leaves is partly chance, so their agreement doesn't make a jump between members a trend. No such energy has been checked against a measurement."], "members": [{"member": "a point 0.1 Å from the highest Hf atom", "note": "Its own record lists a doubt.", "r²SCAN": 16.76, "r²SCAN+rVV10": 16.62, "PBEsol": 16.0, "RPBE": 17.16}, {"member": "a point 0.1 Å from the highest atom, which is F", "r²SCAN": 22.82, "r²SCAN+rVV10": 22.67, "PBEsol": 21.91, "RPBE": 23.22}, {"member": "a point 0.1 Å from the middle of the widest gap between the top atoms", "note": "Its own record lists a doubt.", "r²SCAN": 36.28, "r²SCAN+rVV10": 36.06, "PBEsol": 35.15, "RPBE": 37.27}, {"member": "point 1 of an evenly scattered sequence", "r²SCAN": 21.88, "r²SCAN+rVV10": 21.61, "PBEsol": 20.7, "RPBE": 23.06}, {"member": "point 2 of an evenly scattered sequence", "r²SCAN": 18.67, "r²SCAN+rVV10": 18.39, "PBEsol": 17.54, "RPBE": 19.83, "HSE06": 18.77}], "agreement": {"margin": 0.2, "all methods": {"on_each_member's_sign": {"agree": 5, "disagree": 0}, "on_each_pair's_order": {"agree": 9, "disagree": 0, "too_close_to_tell": 1}}, "r²SCAN+rVV10 against r²SCAN": {"on_each_member's_sign": {"agree": 5, "disagree": 0}, "on_each_pair's_order": {"agree": 10, "disagree": 0}, "mean_difference": -0.212, "mean_absolute_difference_as_percent_of_the_mean_size": 0.9, "mean_absolute_difference_in_changes_between_members_as_percent_of_their_mean_size": 0.9}, "PBEsol against r²SCAN": {"on_each_member's_sign": {"agree": 5, "disagree": 0}, "on_each_pair's_order": {"agree": 10, "disagree": 0}, "mean_difference": -1.02, "mean_absolute_difference_as_percent_of_the_mean_size": 4.4, "mean_absolute_difference_in_changes_between_members_as_percent_of_their_mean_size": 2.5}, "RPBE against r²SCAN": {"on_each_member's_sign": {"agree": 5, "disagree": 0}, "on_each_pair's_order": {"agree": 9, "disagree": 0, "too_close_to_tell": 1}, "mean_difference": 0.826, "mean_absolute_difference_as_percent_of_the_mean_size": 3.5, "mean_absolute_difference_in_changes_between_members_as_percent_of_their_mean_size": 5.4}}}, {"quantity": "the lasting energy of the relaxed slab and of all that left it, in eV", "methods_and_checks": ["Single points in VASP on structures from one r²SCAN trajectory for each member, counted from the slab at rest and the projectile far away. All the methods share those structures, and what an impact leaves is partly chance, so their agreement doesn't make a jump between members a trend. No such energy has been checked against a measurement. The periodic cells are small, which can change what leaves and the damage. Such cells were tested against much larger ones with Ar, on a learned potential. Where either cell lost an atom off its top, both lost as many in about 70%. The counts of broken bonds differed by 28% of their mean. Bonds are judged by distance."], "members": [{"member": "a point 0.1 Å from the highest Hf atom", "note": "Its own record lists a doubt.", "r²SCAN": 7.93, "r²SCAN+rVV10": 8.05, "PBEsol": 8.02, "RPBE": 7.28}, {"member": "a point 0.1 Å from the highest atom, which is F", "r²SCAN": 7.86, "r²SCAN+rVV10": 7.97, "PBEsol": 7.97, "RPBE": 7.3}, {"member": "a point 0.1 Å from the middle of the widest gap between the top atoms", "note": "Its own record lists a doubt.", "r²SCAN": 2.1, "r²SCAN+rVV10": 2.32, "PBEsol": 1.94, "RPBE": 0.94}, {"member": "point 1 of an evenly scattered sequence", "r²SCAN": 7.52, "r²SCAN+rVV10": 7.51, "PBEsol": 7.06, "RPBE": 6.67}, {"member": "point 2 of an evenly scattered sequence", "r²SCAN": 6.59, "r²SCAN+rVV10": 6.76, "PBEsol": 6.74, "RPBE": 5.67}], "agreement": {"margin": 0.3, "all methods": {"on_each_member's_sign": {"agree": 5, "disagree": 0}, "on_each_pair's_order": {"agree": 9, "disagree": 0, "too_close_to_tell": 1}}, "r²SCAN+rVV10 against r²SCAN": {"on_each_member's_sign": {"agree": 5, "disagree": 0}, "on_each_pair's_order": {"agree": 9, "disagree": 0, "too_close_to_tell": 1}, "mean_difference": 0.122, "mean_absolute_difference_as_percent_of_the_mean_size": 2.0, "mean_absolute_difference_in_changes_between_members_as_percent_of_their_mean_size": 4.0}, "PBEsol against r²SCAN": {"on_each_member's_sign": {"agree": 5, "disagree": 0}, "on_each_pair's_order": {"agree": 9, "disagree": 0, "too_close_to_tell": 1}, "mean_difference": -0.054, "mean_absolute_difference_as_percent_of_the_mean_size": 3.0, "mean_absolute_difference_in_changes_between_members_as_percent_of_their_mean_size": 11.5}, "RPBE against r²SCAN": {"on_each_member's_sign": {"agree": 5, "disagree": 0}, "on_each_pair's_order": {"agree": 9, "disagree": 0, "too_close_to_tell": 1}, "mean_difference": -0.828, "mean_absolute_difference_as_percent_of_the_mean_size": 12.9, "mean_absolute_difference_in_changes_between_members_as_percent_of_their_mean_size": 11.4}}}]}